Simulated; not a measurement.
{"material": "P2₁/c La₂SiO₅(010) on Pm-3m TlBr(110)", "family": "junctions of semiconductors and insulators", "design": {"substrate": "TlBr", "film": "La2SiO5", "fit": 1}, "method": "One abrupt interface between two stoichiometric slabs in vacuum, at 0 K, with the film strained to the substrate. Indices are on the axes of each space group's standard setting. Each crystal was relaxed beforehand in r²SCAN+rVV10 in VASP. The learned potential PET-MAD ranked its faces and endings, and with D3 chose the arrangement, and but for magnetic metals and some other magnets set the film's thinning and inner displacements and each slab's far face, which DFT holds as they are. r²SCAN+rVV10 in our DFT code (PAW, 480 eV, dipole correction) relaxed up to 6 Å on each side of the interface, and the same atoms of each slab alone, for up to three pairs of endings. The values are those of the pair with the highest work of separation less the cost of its two cuts, which is the potential's less what the bare slabs gain in DFT. Band edges are those of the unstrained bulk crystals in HSE06, plus any spin–orbit shift, lined up by the atoms' potentials in each slab's middle, and followed to the interface along any field there. The spin–orbit shifts of TlBr are HSE06's own, on that build. They're how far the whole zone's edges move, against the mean potential, when the coupling is turned on. The spin–orbit shifts of La₂SiO₅ are from r²SCAN in VASP.", "check_against_measurements": {"summary": "The valence offsets were compared with published measurements on 103 pairs, whatever face was measured, and the conduction offsets on 40, many of them derived from measured gaps. They were 0.91 and 0.93 eV off (root mean square). Half of the valence offsets were within 0.38 eV, but 19 missed by over 1 eV, and the worst by 3.9 eV. Sorted afterwards, those with a face that is said to be made neutral by a partly filled plane, or with a warning of a field, did no better than predicting no change, and those with a gap of over 6 eV were about 1.2 eV off. The work and the dipole are unchecked. About a fifth of the library was added after this comparison: most of its magnets, ordered alloys and semimetals, every crystal of over 24 atoms, and those with Pr, Nd or a noble gas.", "properties": {"valence offset": {"bar": "missed, with a mean error in a change of 0.92 eV, against a bar of 0.35 and 1.76 for predicting no change", "least_change_taken_as_resolved": "0.95 eV"}, "conduction offset": {"bar": "missed, with a mean error in a change of 0.70 eV, against a bar of 0.35 and 1.42 for predicting no change", "least_change_taken_as_resolved": "0.95 eV"}}}, "warnings": ["Only those faces of La₂SiO₅ that have small cells were tried, so it may have one of lower energy.", "Nothing tests how far the two crystals would react in time, or whether this interface could be grown. Other faces, endings or oxygen contents can give very different values."], "caution": "Some of these results are doubtful; see the notes after them.", "substrate": {"formula": "TlBr", "space_group": "Pm-3m", "lattice_lengths_A": [3.952, 3.952, 3.952], "face": "(110)", "cells_in_the_ending": 1, "outer_planes_before_relaxing": "TlBr, TlBr at 2.8 Å", "on_the_relaxed_bare_face": "each element's outermost atom lies at a depth of 0.0 Å for Br and 0.1 Å for Tl", "hse06_gap_eV": 1.81, "r2scan_rvv10_gap_without_spin_orbit_coupling_eV": 2.19, "spin_orbit_coupling_included": true, "bare_ionisation_energy_eV": 5.89, "bare_electron_affinity_eV": 4.09}, "film": {"formula": "La2SiO5", "space_group": "P2_1/c", "lattice_lengths_A": [9.279, 7.502, 7.012], "face": "(010)", "cells_in_the_ending": 1, "outer_planes_before_relaxing": "O, La₂O₂ at 0.8 Å, SiO at 1.3 Å, O at 1.6 Å", "on_the_relaxed_bare_face": "each element's outermost atom lies at a depth of 0.0 Å for O, 0.9 Å for La and 1.2 Å for Si", "note": "The lattice lengths are the unstrained crystal's, and the bare levels the strained film's.", "hse06_gap_eV": 6.24, "r2scan_rvv10_gap_without_spin_orbit_coupling_eV": 5.07, "spin_orbit_coupling_included": true, "bare_ionisation_energy_eV": 6.9, "bare_electron_affinity_eV": 0.65}, "fit": "3 cells of La₂SiO₅(010) on 8 of TlBr(110), with [10-1] along [1-13], in 176.7 Å² and 352 atoms; the film is strained by −1.4% and −3.1% in the plane and +3.4% along its normal", "values": {"valence_offset_eV": -1.71, "conduction_offset_eV": 2.72, "work_of_separation_J_per_m2": 0.76, "shortest_distance_across_A": 2.46, "interface_dipole_eV": -0.71, "alignment": "straddling (type I), with the lower conduction edge in TlBr and the higher valence edge in TlBr"}, "standard_errors": {}, "definitions": {"valence_offset_eV": "The film's valence edge less the substrate's.", "conduction_offset_eV": "The film's conduction edge less the substrate's.", "work_of_separation_J_per_m2": "The energy to part the interface into two relaxed slabs, with the film still strained.", "shortest_distance_across_A": "The shortest distance between an atom of the substrate and one of the film.", "interface_dipole_eV": "How far joining raises the film's levels against the substrate's, from where a common vacuum level puts them."}, "search": ["the learned potential PET-MAD, with D3's dispersion, relaxed 32 placings, and has a work of separation of 0.78 J/m² for this one", "TlBr ends, before relaxing and in one cell of its face, in TlBr, TlBr at 2.8 Å", "La₂SiO₅ ends, before relaxing and in one cell of its face, in O, La₂O₂ at 0.8 Å, SiO at 1.3 Å, O at 1.6 Å"], "other_endings": [], "bonding": "shortest distance across 2.46 Å (O–Tl, the film's atom first); contacts within 1.17 times their covalent radii and 0.7 Å of both atoms' shortest: O–Tl 0.6 per nm² at 2.46 Å, La–Br 6.8 per nm² at 2.99–3.58 Å", "structure": {"cell_A": [[-11.857, -5.589, 0.0], [7.905, -11.179, 0.0], [0.0, 0.0, 51.2]], "symbols": "Tl Br Tl Br Tl Br Tl Br Tl Br Tl Br Tl Br Tl Br Tl Br Tl Br Tl Br Tl Br Tl Br Tl Br Tl Br Tl Br Tl Br Tl Br Tl Br Tl Br Tl Br Tl Br Tl Br Tl Br Tl Br Tl Br Tl Br Tl Br Tl Br Tl Br Tl Br Tl Br Tl Br Tl Br Tl Br Tl Br Tl Br Tl Br Tl Br Tl Br Tl Br Tl Br Tl Br Tl Br Tl Br Tl Br Tl Br Tl Br Tl Br Tl Br Tl Br Tl Br Tl Br Tl Br Tl Br Tl Br O La O O La Si O O O O Si La O O La O O La O O La Si O O O O Si La O O La O O La O O La Si O O O O Si La O O La O O La O O La Si O O O O Si La O O La O O La O O La Si O O O O Si La O O La O O La O O La Si O O O O Si La O O La O O La O O La Si O O O O Si La O O La O O La O O La Si O O O O Si La O O La O O La O O La Si O O O O Si La O O La O O La O O La Si O O O O Si La O O La O O La O O La Si O O O O Si La O O La O O La O O La Si O O O O Si La O O La O O La O O La Si O O O O Si La O O La O O La O O La Si O O O O Si La O O La O O La O O La Si O O O O Si La O O La O", "substrate_atoms": 112, "positions_from_the_learned_potential_A": [[-0.02, -11.18, 6.5], [1.96, -13.97, 6.51], [-0.01, -13.97, 9.25], [1.97, -11.17, 9.24], [-7.9, -5.59, 12.12], [-5.93, -2.79, 12.12], [0.0, -13.97, 14.92], [-5.93, -5.59, 14.92], [-7.9, -5.59, 17.71], [-5.93, -2.79, 17.71], [0.11, -13.97, 20.55], [-5.98, -5.59, 20.36], [-0.69, -14.17, 24.42], [-5.34, -3.19, 23.4], [-3.97, -5.59, 6.5], [-1.99, -8.38, 6.51], [-3.96, -8.38, 9.25], [-1.99, -5.58, 9.24], [-3.95, -11.18, 12.12], [-1.98, -8.38, 12.12], [-3.95, -8.38, 14.92], [-1.98, -11.18, 14.92], [-3.95, -11.18, 17.71], [-1.98, -8.38, 17.71], [-4.05, -8.61, 20.41], [-1.95, -11.08, 20.51], [-7.11, -12.0, 24.03], [-6.77, -8.91, 23.44], [3.94, -11.18, 6.5], [-1.99, -2.79, 6.51], [-3.96, -2.79, 9.25], [5.92, -11.17, 9.24], [-3.95, -5.59, 12.12], [-1.98, -2.79, 12.12], [-3.95, -2.79, 14.92], [-1.98, -5.59, 14.92], [-3.95, -5.59, 17.71], [-1.98, -2.79, 17.71], [-3.79, -2.61, 20.54], [-2.03, -5.6, 20.85], [-4.73, -6.31, 23.17], [-1.79, -1.85, 23.55], [-0.02, -5.59, 6.5], [1.96, -8.38, 6.51], [-0.01, -8.38, 9.25], [1.97, -5.58, 9.24], [0.0, -11.18, 12.12], [1.98, -8.38, 12.12], [0.0, -8.38, 14.92], [1.98, -11.18, 14.92], [0.0, -11.18, 17.71], [1.98, -8.38, 17.71], [-0.09, -8.37, 20.37], [2.0, -11.11, 20.63], [-3.67, -9.46, 24.32], [-0.85, -7.93, 24.97], [7.89, -11.18, 6.5], [1.96, -2.79, 6.51], [-0.01, -2.79, 9.25], [-9.89, -5.58, 9.24], [0.0, -5.59, 12.12], [1.98, -2.79, 12.12], [0.0, -2.79, 14.92], [1.98, -5.59, 14.92], [0.0, -5.59, 17.71], [1.98, -2.79, 17.71], [0.06, -3.0, 20.72], [1.99, -5.69, 20.37], [-1.63, -4.93, 24.42], [1.57, -4.95, 23.9], [-3.97, -11.18, 6.5], [-1.99, -13.97, 6.51], [-3.96, -13.97, 9.25], [-1.99, -11.17, 9.24], [0.0, 0.0, 12.12], [-1.98, -13.97, 12.12], [-3.95, -13.97, 14.92], [-9.88, -5.59, 14.92], [0.0, 0.0, 17.71], [-1.98, -13.97, 17.71], [-3.91, -13.82, 20.35], [-9.83, -5.59, 20.64], [-3.78, -16.17, 23.31], [-3.82, -12.59, 23.49], [3.94, -5.59, 6.5], [5.91, -8.38, 6.51], [3.95, -8.38, 9.25], [-5.94, -11.17, 9.24], [3.95, -11.18, 12.12], [5.93, -8.38, 12.12], [3.95, -8.38, 14.92], [5.93, -11.18, 14.92], [3.95, -11.18, 17.71], [5.93, -8.38, 17.71], [3.99, -8.44, 20.36], [5.99, -11.02, 20.5], [3.08, -11.27, 24.27], [5.66, -9.48, 25.33], [-7.92, -5.59, 6.5], [-5.95, -8.38, 6.51], [-7.91, -8.38, 9.25], [-5.94, -5.58, 9.24], [3.95, -5.59, 12.12], [-5.93, -8.38, 12.12], [-7.9, -8.38, 14.92], [-5.93, -11.18, 14.92], [3.95, -5.59, 17.71], [-5.93, -8.38, 17.71], [-7.97, -8.39, 20.48], [-5.94, -11.22, 20.46], [1.82, -7.95, 23.43], [-7.43, -5.64, 25.28], [-1.81, -4.95, 44.7], [-1.24, -6.91, 43.57], [-6.14, -9.89, 44.05], [-1.58, -9.16, 43.85], [-3.81, -9.59, 43.98], [-1.46, -3.87, 43.59], [-3.59, -7.29, 44.09], [1.1, -7.5, 43.15], [-0.38, -4.66, 42.6], [-7.91, -10.89, 42.5], [2.25, -8.57, 42.78], [-7.29, -8.56, 42.17], [2.08, -3.23, 42.03], [-4.86, -8.1, 42.06], [1.68, -5.6, 41.73], [3.33, -7.87, 41.77], [-0.42, -6.84, 40.95], [-1.66, -4.63, 40.4], [-1.54, -9.13, 40.15], [-6.43, -9.77, 40.14], [1.23, -2.01, 40.15], [-0.93, -7.7, 39.7], [0.63, -4.44, 39.69], [2.74, -5.83, 39.41], [-1.99, -6.8, 38.86], [0.2, -8.07, 38.57], [1.72, -4.84, 38.56], [-0.44, -10.47, 38.16], [-4.62, -8.32, 38.12], [2.36, -3.41, 38.13], [2.5, -7.86, 37.88], [1.22, -5.63, 37.26], [-2.08, -4.71, 37.12], [-0.79, -6.92, 36.5], [-6.2, -9.94, 36.26], [-1.32, -9.26, 36.26], [-3.73, -9.54, 36.22], [-1.57, -3.91, 35.83], [-3.09, -7.14, 35.82], [1.3, -7.73, 35.53], [-0.5, -4.81, 34.98], [-7.96, -11.0, 34.69], [2.37, -8.63, 34.68], [-7.33, -8.59, 34.28], [2.12, -3.28, 34.24], [-4.86, -8.19, 34.25], [1.59, -5.61, 34.01], [2.88, -7.83, 33.39], [-0.42, -6.91, 33.25], [-1.71, -4.68, 32.63], [-1.57, -9.12, 32.38], [-6.44, -9.8, 32.39], [1.23, -2.07, 32.35], [-0.93, -7.69, 31.95], [0.6, -4.48, 31.94], [2.79, -5.74, 31.65], [-1.97, -6.76, 31.12], [0.18, -8.11, 30.82], [1.72, -4.84, 30.8], [-0.44, -10.52, 30.41], [-4.63, -8.37, 30.33], [2.34, -3.4, 30.37], [2.47, -7.92, 30.09], [1.21, -5.7, 29.54], [-2.13, -4.77, 29.26], [-0.87, -6.96, 28.78], [-6.29, -9.97, 28.42], [-1.37, -9.34, 28.52], [-3.82, -9.55, 28.38], [-1.5, -4.01, 27.98], [-3.12, -7.18, 28.0], [1.19, -7.93, 27.86], [-0.44, -5.03, 27.28], [-7.51, -10.88, 26.34], [2.28, -8.73, 26.91], [-7.32, -8.47, 26.48], [2.37, -3.43, 26.91], [-4.91, -8.19, 26.49], [1.9, -5.6, 26.85], [2.69, -7.69, 25.75], [4.78, -6.81, 44.7], [5.35, -8.77, 43.57], [0.45, -11.75, 44.05], [5.0, -11.02, 43.85], [2.78, -11.46, 43.98], [-6.73, -11.32, 43.59], [3.0, -9.15, 44.09], [-4.17, -14.95, 43.15], [-5.65, -12.11, 42.6], [-1.32, -12.75, 42.5], [-3.01, -16.02, 42.78], [-0.71, -10.43, 42.17], [-3.19, -10.68, 42.03], [1.72, -9.97, 42.06], [-3.59, -13.05, 41.73], [-1.94, -15.33, 41.77], [-5.69, -14.29, 40.95], [-6.93, -12.08, 40.4], [5.04, -10.99, 40.15], [0.16, -11.63, 40.14], [-4.04, -9.47, 40.15], [5.66, -9.56, 39.7], [-4.64, -11.89, 39.69], [-2.53, -13.28, 39.41], [4.59, -8.66, 38.86], [6.79, -9.93, 38.57], [-3.55, -12.3, 38.56], [-1.75, -1.16, 38.16], [1.97, -10.19, 38.12], [-2.91, -10.87, 38.13], [-2.77, -15.31, 37.88], [-4.05, -13.09, 37.26], [4.51, -6.57, 37.12], [5.8, -8.79, 36.5], [0.39, -11.8, 36.26], [5.26, -11.12, 36.26], [2.86, -11.4, 36.22], [-6.84, -11.37, 35.83], [3.49, -9.0, 35.82], [-3.97, -15.18, 35.53], [-5.77, -12.26, 34.98], [-1.38, -12.86, 34.69], [-2.9, -16.08, 34.68], [-0.74, -10.45, 34.28], [-3.15, -10.73, 34.24], [1.72, -10.05, 34.25], [-3.68, -13.07, 34.01], [-2.39, -15.29, 33.39], [6.17, -8.77, 33.25], [-6.98, -12.14, 32.63], [5.02, -10.98, 32.38], [0.15, -11.67, 32.39], [-4.04, -9.52, 32.35], [5.66, -9.56, 31.95], [-4.67, -11.93, 31.94], [-2.48, -13.19, 31.65], [4.65, -8.57, 31.08], [6.75, -9.97, 30.8], [-3.55, -12.29, 30.81], [-1.74, -1.2, 30.38], [1.97, -10.24, 30.36], [-2.94, -10.86, 30.37], [-2.78, -15.29, 30.12], [-4.08, -13.15, 29.58], [3.99, -6.53, 28.71], [5.73, -8.84, 28.7], [0.39, -11.78, 28.47], [5.31, -11.21, 28.49], [2.86, -11.49, 28.36], [-6.81, -11.37, 27.74], [3.42, -9.15, 28.02], [-3.98, -15.12, 27.82], [-5.6, -12.38, 27.4], [-1.24, -12.79, 26.82], [-2.95, -16.04, 26.91], [-0.69, -10.42, 26.66], [-3.03, -10.69, 26.43], [1.7, -10.15, 26.39], [-3.58, -12.99, 26.43], [-2.57, -15.11, 25.66], [-0.49, -14.27, 44.7], [-7.83, -5.04, 43.57], [-0.87, -2.44, 44.05], [-8.17, -7.29, 43.85], [1.46, -2.14, 43.98], [-0.15, -13.18, 43.59], [-10.18, -5.43, 44.09], [-5.49, -5.64, 43.15], [0.94, -13.97, 42.6], [-2.64, -3.44, 42.5], [-4.33, -6.7, 42.78], [-2.02, -1.11, 42.17], [3.4, -12.54, 42.03], [0.41, -0.65, 42.06], [-4.91, -3.73, 41.73], [-3.25, -6.01, 41.77], [-7.01, -4.98, 40.95], [-0.34, -13.95, 40.4], [-8.13, -7.27, 40.15], [-1.16, -2.32, 40.14], [2.55, -11.33, 40.15], [-7.52, -5.83, 39.7], [1.94, -13.75, 39.69], [-3.85, -3.97, 39.41], [-8.58, -4.94, 38.86], [-6.39, -6.2, 38.57], [-4.86, -2.98, 38.56], [-7.02, -8.61, 38.16], [-11.21, -6.46, 38.12], [3.68, -12.73, 38.13], [-4.08, -5.99, 37.88], [-5.37, -3.77, 37.26], [-0.76, -14.02, 37.12], [-7.38, -5.06, 36.5], [-0.93, -2.49, 36.26], [-7.91, -7.39, 36.26], [-10.32, -7.68, 36.22], [-0.25, -13.23, 35.83], [-9.68, -5.27, 35.82], [-5.29, -5.87, 35.53], [0.82, -14.12, 34.98], [-2.69, -3.54, 34.69], [-4.22, -6.76, 34.68], [-2.06, -1.13, 34.28], [3.44, -12.6, 34.24], [0.41, -0.74, 34.25], [-5.0, -3.75, 34.01], [-3.71, -5.97, 33.39], [-7.01, -5.04, 33.25], [-0.39, -14.0, 32.63], [-8.16, -7.26, 32.38], [-1.17, -2.35, 32.39], [2.55, -11.38, 32.35], [-7.51, -5.83, 31.95], [1.92, -13.79, 31.94], [-3.79, -3.88, 31.65], [-8.54, -4.88, 31.11], [-6.39, -6.22, 30.84], [-4.85, -2.97, 30.81], [-7.04, -8.62, 30.36], [-11.21, -6.45, 30.4], [3.67, -12.71, 30.39], [-4.1, -5.99, 30.1], [-5.35, -3.8, 29.55], [-0.82, -14.0, 29.25], [-7.39, -5.03, 28.76], [-0.86, -2.57, 28.47], [-7.83, -7.35, 28.53], [-10.3, -7.58, 28.42], [-0.19, -13.24, 27.99], [-9.69, -5.21, 28.03], [-5.26, -5.82, 27.82], [0.96, -14.15, 27.32], [-2.58, -3.51, 26.87], [-4.27, -6.75, 26.9], [-1.94, -1.19, 26.56], [3.6, -12.58, 26.41], [0.38, -0.71, 26.53], [-4.87, -3.69, 26.38], [-3.86, -5.83, 25.66]], "relaxed_positions_A": [[-0.02, -11.18, 6.5], [1.96, -13.97, 6.51], [-0.01, -13.97, 9.25], [1.97, -11.17, 9.24], [-7.9, -5.59, 12.12], [-5.93, -2.79, 12.12], [0.0, -13.97, 14.92], [-5.93, -5.59, 14.92], [-7.9, -5.59, 17.71], [-5.93, -2.79, 17.71], [0.17, -14.0, 20.48], [-5.98, -5.59, 20.31], [-0.69, -14.09, 24.36], [-5.36, -3.22, 23.3], [-3.97, -5.59, 6.5], [-1.99, -8.38, 6.51], [-3.96, -8.38, 9.25], [-1.99, -5.58, 9.24], [-3.95, -11.18, 12.12], [-1.98, -8.38, 12.12], [-3.95, -8.38, 14.92], [-1.98, -11.18, 14.92], [-3.95, -11.18, 17.71], [-1.98, -8.38, 17.71], [-4.06, -8.63, 20.42], [-1.93, -11.08, 20.46], [-7.12, -11.93, 24.01], [-6.89, -8.83, 23.36], [3.94, -11.18, 6.5], [-1.99, -2.79, 6.51], [-3.96, -2.79, 9.25], [5.92, -11.17, 9.24], [-3.95, -5.59, 12.12], [-1.98, -2.79, 12.12], [-3.95, -2.79, 14.92], [-1.98, -5.59, 14.92], [-3.95, -5.59, 17.71], [-1.98, -2.79, 17.71], [-3.74, -2.55, 20.57], [-2.01, -5.58, 20.8], [-4.71, -6.33, 23.15], [-1.8, -1.95, 23.49], [-0.02, -5.59, 6.5], [1.96, -8.38, 6.51], [-0.01, -8.38, 9.25], [1.97, -5.58, 9.24], [0.0, -11.18, 12.12], [1.98, -8.38, 12.12], [0.0, -8.38, 14.92], [1.98, -11.18, 14.92], [0.0, -11.18, 17.71], [1.98, -8.38, 17.71], [-0.09, -8.38, 20.41], [2.01, -11.12, 20.55], [-3.81, -9.54, 24.3], [-0.89, -8.23, 24.4], [7.89, -11.18, 6.5], [1.96, -2.79, 6.51], [-0.01, -2.79, 9.25], [-9.89, -5.58, 9.24], [0.0, -5.59, 12.12], [1.98, -2.79, 12.12], [0.0, -2.79, 14.92], [1.98, -5.59, 14.92], [0.0, -5.59, 17.71], [1.98, -2.79, 17.71], [0.05, -3.12, 20.75], [1.99, -5.67, 20.32], [-1.57, -5.02, 24.53], [1.6, -5.0, 23.85], [-3.97, -11.18, 6.5], [-1.99, -13.97, 6.51], [-3.96, -13.97, 9.25], [-1.99, -11.17, 9.24], [0.0, 0.0, 12.12], [-1.98, -13.97, 12.12], [-3.95, -13.97, 14.92], [-9.88, -5.59, 14.92], [0.0, 0.0, 17.71], [-1.98, -13.97, 17.71], [-3.87, -13.85, 20.36], [-9.81, -5.51, 20.59], [-3.72, -16.26, 23.39], [-3.77, -12.68, 23.43], [3.94, -5.59, 6.5], [5.91, -8.38, 6.51], [3.95, -8.38, 9.25], [-5.94, -11.17, 9.24], [3.95, -11.18, 12.12], [5.93, -8.38, 12.12], [3.95, -8.38, 14.92], [5.93, -11.18, 14.92], [3.95, -11.18, 17.71], [5.93, -8.38, 17.71], [4.01, -8.45, 20.36], [6.01, -10.99, 20.47], [3.06, -11.31, 24.25], [5.64, -9.5, 25.24], [-7.92, -5.59, 6.5], [-5.95, -8.38, 6.51], [-7.91, -8.38, 9.25], [-5.94, -5.58, 9.24], [3.95, -5.59, 12.12], [-5.93, -8.38, 12.12], [-7.9, -8.38, 14.92], [-5.93, -11.18, 14.92], [3.95, -5.59, 17.71], [-5.93, -8.38, 17.71], [-8.0, -8.35, 20.43], [-5.93, -11.21, 20.43], [1.95, -7.99, 23.37], [-7.46, -5.6, 25.22], [-1.82, -4.94, 44.65], [-1.25, -6.9, 43.52], [-6.15, -9.89, 43.99], [-1.6, -9.15, 43.8], [-3.82, -9.59, 43.92], [-1.48, -3.86, 43.54], [-3.6, -7.28, 44.04], [1.09, -7.5, 43.09], [-0.39, -4.65, 42.55], [-7.92, -10.88, 42.45], [2.24, -8.56, 42.72], [-7.31, -8.56, 42.11], [2.07, -3.22, 41.98], [-4.88, -8.1, 42.01], [1.67, -5.59, 41.68], [3.32, -7.87, 41.72], [-0.43, -6.83, 40.9], [-1.67, -4.62, 40.35], [-1.55, -9.12, 40.09], [-6.44, -9.76, 40.09], [1.22, -2.01, 40.09], [-0.94, -7.69, 39.65], [0.62, -4.43, 39.64], [2.73, -5.82, 39.36], [-2.0, -6.79, 38.8], [0.19, -8.06, 38.52], [1.71, -4.84, 38.51], [-0.45, -10.47, 38.11], [-4.63, -8.32, 38.07], [2.35, -3.41, 38.08], [2.49, -7.85, 37.83], [1.21, -5.63, 37.21], [-2.09, -4.7, 37.07], [-0.8, -6.92, 36.45], [-6.21, -9.93, 36.2], [-1.34, -9.25, 36.21], [-3.74, -9.54, 36.17], [-1.58, -3.91, 35.77], [-3.11, -7.13, 35.76], [1.29, -7.72, 35.48], [-0.51, -4.8, 34.92], [-7.98, -10.99, 34.64], [2.36, -8.62, 34.63], [-7.34, -8.58, 34.23], [2.11, -3.28, 34.19], [-4.88, -8.18, 34.2], [1.58, -5.61, 33.95], [2.86, -7.83, 33.33], [-0.43, -6.9, 33.19], [-1.72, -4.68, 32.57], [-1.58, -9.12, 32.33], [-6.45, -9.8, 32.34], [1.22, -2.06, 32.3], [-0.94, -7.69, 31.9], [0.59, -4.47, 31.89], [2.78, -5.73, 31.6], [-1.99, -6.76, 31.06], [0.17, -8.11, 30.76], [1.71, -4.84, 30.75], [-0.47, -10.51, 30.36], [-4.64, -8.35, 30.27], [2.33, -3.4, 30.31], [2.46, -7.92, 30.05], [1.21, -5.7, 29.48], [-2.11, -4.76, 29.22], [-0.88, -6.95, 28.76], [-6.29, -9.98, 28.39], [-1.39, -9.33, 28.45], [-3.83, -9.53, 28.34], [-1.5, -4.01, 27.93], [-3.13, -7.17, 27.94], [1.14, -7.93, 27.76], [-0.46, -5.05, 27.21], [-7.49, -10.85, 26.28], [2.26, -8.72, 26.85], [-7.34, -8.43, 26.44], [2.36, -3.43, 26.86], [-4.93, -8.19, 26.44], [1.93, -5.6, 26.85], [2.69, -7.68, 25.7], [4.77, -6.81, 44.65], [5.34, -8.77, 43.52], [0.44, -11.75, 43.99], [4.99, -11.01, 43.8], [2.77, -11.45, 43.92], [-6.75, -11.31, 43.54], [2.99, -9.15, 44.04], [-4.18, -14.95, 43.09], [-5.66, -12.1, 42.55], [-1.33, -12.75, 42.45], [-3.03, -16.01, 42.72], [-0.72, -10.42, 42.11], [-3.2, -10.67, 41.98], [1.71, -9.96, 42.01], [-3.6, -13.04, 41.68], [-1.95, -15.32, 41.72], [-5.7, -14.29, 40.9], [-6.94, -12.08, 40.35], [5.03, -10.99, 40.09], [0.14, -11.63, 40.09], [-4.05, -9.46, 40.09], [5.65, -9.55, 39.65], [-4.65, -11.88, 39.64], [-2.54, -13.28, 39.36], [4.58, -8.66, 38.8], [6.77, -9.92, 38.52], [-3.56, -12.29, 38.51], [-1.76, -1.15, 38.11], [1.96, -10.18, 38.07], [-2.92, -10.86, 38.08], [-2.78, -15.3, 37.83], [-4.06, -13.08, 37.21], [4.5, -6.57, 37.07], [5.79, -8.78, 36.45], [0.37, -11.8, 36.2], [5.25, -11.11, 36.21], [2.85, -11.4, 36.17], [-6.85, -11.36, 35.77], [3.48, -8.99, 35.76], [-3.98, -15.18, 35.48], [-5.78, -12.25, 34.92], [-1.39, -12.85, 34.64], [-2.91, -16.07, 34.63], [-0.75, -10.44, 34.23], [-3.16, -10.73, 34.19], [1.71, -10.05, 34.2], [-3.69, -13.06, 33.95], [-2.41, -15.28, 33.33], [6.16, -8.76, 33.19], [-6.99, -12.13, 32.57], [5.01, -10.98, 32.33], [0.14, -11.66, 32.34], [-4.05, -9.51, 32.3], [5.65, -9.55, 31.9], [-4.68, -11.92, 31.89], [-2.49, -13.19, 31.6], [4.64, -8.56, 31.02], [6.73, -9.97, 30.73], [-3.56, -12.29, 30.75], [-1.76, -1.19, 30.34], [1.95, -10.24, 30.3], [-2.95, -10.85, 30.3], [-2.8, -15.28, 30.07], [-4.09, -13.15, 29.51], [3.95, -6.51, 28.61], [5.72, -8.84, 28.64], [0.37, -11.75, 28.41], [5.29, -11.22, 28.41], [2.84, -11.48, 28.31], [-6.82, -11.36, 27.68], [3.39, -9.15, 27.97], [-4.0, -15.12, 27.76], [-5.61, -12.38, 27.34], [-1.2, -12.76, 26.7], [-2.96, -16.04, 26.86], [-0.71, -10.37, 26.58], [-3.05, -10.7, 26.39], [1.68, -10.14, 26.31], [-3.57, -12.99, 26.4], [-2.56, -15.1, 25.62], [-0.5, -14.26, 44.65], [-7.84, -5.04, 43.52], [-0.88, -2.43, 43.99], [-8.18, -7.29, 43.8], [1.45, -2.13, 43.92], [-0.16, -13.18, 43.54], [-10.19, -5.42, 44.04], [-5.5, -5.63, 43.09], [0.93, -13.97, 42.55], [-2.65, -3.43, 42.45], [-4.34, -6.7, 42.72], [-2.04, -1.11, 42.11], [3.39, -12.54, 41.98], [0.39, -0.64, 42.01], [-4.92, -3.73, 41.68], [-3.26, -6.01, 41.72], [-7.02, -4.97, 40.9], [-0.35, -13.94, 40.35], [-8.14, -7.26, 40.09], [-1.17, -2.31, 40.09], [2.54, -11.32, 40.09], [-7.53, -5.83, 39.65], [1.93, -13.75, 39.64], [-3.86, -3.96, 39.36], [-8.59, -4.93, 38.8], [-6.4, -6.2, 38.52], [-4.87, -2.97, 38.51], [-7.03, -8.6, 38.11], [-11.22, -6.46, 38.07], [3.67, -12.72, 38.08], [-4.1, -5.99, 37.83], [-5.38, -3.77, 37.21], [-0.77, -14.02, 37.07], [-7.39, -5.05, 36.45], [-0.94, -2.48, 36.2], [-7.92, -7.39, 36.21], [-10.33, -7.67, 36.17], [-0.27, -13.22, 35.77], [-9.69, -5.27, 35.76], [-5.3, -5.86, 35.48], [0.8, -14.12, 34.92], [-2.71, -3.54, 34.64], [-4.23, -6.76, 34.63], [-2.07, -1.13, 34.23], [3.43, -12.59, 34.19], [0.39, -0.73, 34.2], [-5.01, -3.75, 33.95], [-3.72, -5.97, 33.33], [-7.02, -5.04, 33.19], [-0.4, -13.99, 32.57], [-8.17, -7.25, 32.33], [-1.18, -2.34, 32.34], [2.54, -11.38, 32.3], [-7.52, -5.83, 31.9], [1.9, -13.79, 31.89], [-3.8, -3.87, 31.6], [-8.55, -4.87, 31.05], [-6.4, -6.22, 30.77], [-4.87, -2.96, 30.76], [-7.05, -8.6, 30.32], [-11.23, -6.45, 30.34], [3.66, -12.7, 30.32], [-4.12, -5.98, 30.05], [-5.35, -3.8, 29.49], [-0.85, -13.99, 29.15], [-7.4, -5.0, 28.71], [-0.85, -2.57, 28.41], [-7.85, -7.33, 28.46], [-10.31, -7.56, 28.38], [-0.19, -13.21, 27.91], [-9.72, -5.21, 27.99], [-5.27, -5.8, 27.75], [0.99, -14.12, 27.27], [-2.59, -3.53, 26.82], [-4.28, -6.75, 26.84], [-1.95, -1.2, 26.5], [3.59, -12.59, 26.34], [0.37, -0.7, 26.44], [-4.88, -3.68, 26.29], [-3.86, -5.84, 25.58]], "largest_force_eV_per_A": 0.071}, "notes_on_the_results": {"warnings": ["The joined cell has rearranged, moving an atom of Br in TlBr by 4.9 Å, and another search could end elsewhere.", "The crystals have begun to react or mix, and the values include that. These atoms have lost at least half of their shortest bonds to their own crystal, and are bonded to the other: 2 Tl of TlBr (from Br to O) and 1 Br of TlBr (from Tl to La).", "The comparison with measurements had no search of the whole zone, and took every spin–orbit shift from r²SCAN, so it doesn't test how the edges of TlBr are found here."]}, "run_times": ["structure search with the learned potential PET-MAD and D3 (352 atoms): 1,443 s on 16 vCPUs (AMD EPYC).", "r²SCAN+rVV10 potentials and edges of a bulk crystal in our DFT code, 2 runs (2 to 32 atoms): 5 to 19 s each on 16 vCPUs (Intel Xeon).", "HSE06 band edges of a bulk crystal in our DFT code (2 atoms): 5 s on 16 vCPUs (AMD EPYC).", "HSE06 band edges of a bulk crystal in our DFT code (32 atoms): 12 s on 60 vCPUs (AMD EPYC).", "r²SCAN+rVV10 relaxation of a slab in our DFT code (352 atoms): 2,267 s on 60 vCPUs (Intel Xeon).", "r²SCAN+rVV10 single point of a slab in our DFT code (352 atoms): 392 s on 60 vCPUs (Intel Xeon).", "r²SCAN+rVV10 relaxation of a slab in our DFT code, 2 runs (112 to 240 atoms): 69 to 356 s each on 16 vCPUs (AMD EPYC).", "r²SCAN+rVV10 single point of a slab in our DFT code, 2 runs (112 to 240 atoms): 26 to 297 s each on 16 vCPUs (AMD EPYC, Intel Xeon).", "HSE06 band edges of TlBr, at listed points and over the zone, in our DFT code (2 atoms): 7 s on 16 vCPUs (AMD EPYC).", "HSE06 band edges of TlBr over the zone, without and with spin–orbit coupling, each started from r²SCAN, in our DFT code (2 atoms): 58 s on 16 vCPUs (Intel Xeon).", "HSE06 band edges of La₂SiO₅, at listed points and over the zone, in our DFT code (32 atoms): 32 s on 16 vCPUs (AMD EPYC)."]}